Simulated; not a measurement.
{"material": "Fm-3m CoSi₂(110) on Cmc2₁ Al₄CO₄(110)", "family": "metals on semiconductors and insulators", "design": {"substrate": "Al4CO4", "film": "CoSi2", "fit": 1}, "method": "One abrupt interface between two stoichiometric slabs in vacuum, at 0 K, with the film strained to the substrate. Indices are on the axes of each space group's standard setting. Each crystal was relaxed beforehand in r²SCAN+rVV10 in VASP. The learned potential PET-MAD ranked its faces and endings, and with D3 chose the arrangement, and but for magnetic metals and some other magnets set the film's thinning and inner displacements and each slab's far face, which DFT holds as they are. r²SCAN+rVV10 in our DFT code (PAW, 480 eV, dipole correction) relaxed up to 6 Å on each side of the interface, and the same atoms of each slab alone, for up to three pairs of endings. The values are those of the pair with the highest work of separation less the cost of its two cuts, which is the potential's less what the bare slabs gain in DFT. Band edges are those of the unstrained bulk crystals in HSE06, plus any spin–orbit shift from r²SCAN in VASP, lined up by the atoms' potentials in each slab's middle, and followed to the interface along any field there.", "check_against_measurements": {"summary": "The barriers were compared with published measurements on 249 pairs, whatever face was measured and with a pair's two barriers related by its measured gap, and were 0.45 eV off for electrons and 0.53 for holes (root mean square), with the largest misses on wide gaps. Their differences between two substrates under one metal beat predicting none, though for electrons only narrowly without the gaps of over 5 eV, but those between two metals on one substrate didn't: they were 0.44 eV off against 0.38, though 70% of those measured at 0.2 eV or more had the right sign. The works were compared with those of 62 pairs, mostly from liquid drops on ceramics or glass and then raised by 28% (the median by which the solid metals' calculated surface energies exceed their liquids' measured surface tensions), and were 0.76 J/m² too high on average, most of all on nitrides, SiC and diamond, and their differences were worse than predicting none (1.04 against 0.54 J/m²). The dipole is unchecked. Where two metals' barriers were calculated to differ by 0.65 eV or more, the measured difference was typically a third of that, so a ranking of metals is the calculation's, and may not hold in real contacts. The 25 electron barriers that were calculated at 0.6 eV or less, with 1.5 eV or more for holes, were 0.5 eV too low on average. About a fifth of the library was added after this comparison: most of its magnets, ordered alloys and semimetals, every crystal of over 24 atoms, and those with Pr, Nd or a noble gas. Eleven electron barriers with those metals, seven of them Cr's, were then 0.77 eV off, or 0.43 without Cr on BN, which was 2.2 eV too low. Three more were stopped unfinished.", "properties": {"electron barrier": {"bar": "missed, with an error in a change of substrate of 0.63 eV, against a bar of 0.40 and 1.31 for predicting no change", "least_change_taken_as_resolved": "0.65 eV"}, "hole barrier": {"bar": "missed, with an error in a change of substrate of 0.80 eV, against a bar of 0.40 and 1.71 for predicting no change", "least_change_taken_as_resolved": "0.8 eV"}}, "failed": {"a barrier's change between two metals on one substrate": "an error of 0.44 eV, against a bar of 0.40 and 0.38 for predicting no change", "work of separation": "an error in a change of 1.04 J/m², against a bar of 0.45 and 0.54 for predicting no change"}}, "known_limit": "Against measurements of liquid metals on crystals with a gap, this method's works of separation did worse than predicting no change. They are those of ideal, clean faces, and can be many times the measured ones, above all on diamond, SiC and nitrides.", "warnings": ["Nothing tests how far the two crystals would react in time, or whether this interface could be grown. Other faces, endings or oxygen contents can give very different values."], "caution": "Some of these results are doubtful; see the notes after them.", "substrate": {"formula": "Al4CO4", "space_group": "Cmc2_1", "lattice_lengths_A": [5.732, 8.5, 9.073], "face": "(110)", "cells_in_the_ending": 1, "outer_planes_before_relaxing": "O, Al₂ at 0.7 Å, O at 1.2 Å, CO₂ at 1.8 Å", "on_the_relaxed_bare_face": "each element's outermost atom lies at a depth of 0.0 Å for O, 0.8 Å for Al and 1.8 Å for C", "hse06_gap_eV": 5.21, "r2scan_rvv10_gap_without_spin_orbit_coupling_eV": 4.27, "spin_orbit_coupling_included": false, "bare_ionisation_energy_eV": 7.4, "bare_electron_affinity_eV": 2.19}, "film": {"formula": "CoSi2", "space_group": "Fm-3m", "lattice_lengths_A": [5.308, 5.308, 5.308], "face": "(110)", "cells_in_the_ending": 1, "outer_planes_before_relaxing": "CoSi₂, CoSi₂ at 1.9 Å", "on_the_relaxed_bare_face": "each element's outermost atom lies at a depth of 0.0 Å for Co and 0.1 Å for Si", "note": "The lattice lengths are the unstrained crystal's, and the bare levels the strained film's.", "bare_work_function_eV": 5.1}, "fit": "5 cells of CoSi₂(110) on 2 of Al₄CO₄(110), with [001] along [1-10], in 93.0 Å² and 249 atoms; the film is strained by −3.3% and −3.4% in the plane and +2.6% along its normal", "values": {"electron_barrier_eV": 2.25, "hole_barrier_eV": 2.96, "work_of_separation_J_per_m2": 0.98, "shortest_distance_across_A": 1.7, "interface_dipole_eV": 0.67}, "standard_errors": {}, "definitions": {"electron_barrier_eV": "The substrate's conduction edge less the Fermi level.", "hole_barrier_eV": "The Fermi level less the substrate's valence edge.", "work_of_separation_J_per_m2": "The energy to part the interface into two relaxed slabs, with the film still strained.", "shortest_distance_across_A": "The shortest distance between an atom of the substrate and one of the film.", "interface_dipole_eV": "How far joining raises the film's levels against the substrate's, from where a common vacuum level puts them."}, "search": ["the learned potential PET-MAD, with D3's dispersion, relaxed 32 placings, and has a work of separation of 1.00 J/m² for this one", "Al₄CO₄ ends, before relaxing and in one cell of its face, in O, Al₂ at 0.7 Å, O at 1.2 Å, CO₂ at 1.8 Å", "CoSi₂ ends, before relaxing and in one cell of its face, in CoSi₂, CoSi₂ at 1.9 Å"], "other_endings": [], "bonding": "shortest distance across 1.70 Å (Si–O, the film's atom first); contacts within 1.17 times their covalent radii and 0.7 Å of both atoms' shortest: Si–O 3.2 per nm² at 1.70–1.85 Å, Co–O 1.1 per nm² at 2.22 Å, Co–Al 2.2 per nm² at 2.43–2.75 Å, Si–Al 1.1 per nm² at 2.57 Å", "structure": {"cell_A": [[5.126, 0.0, 0.0], [0.0, 18.146, 0.0], [0.0, 0.0, 46.08]], "symbols": "O Al Al O C O O Al Al Al Al O O C O Al Al O O Al Al O C O O Al Al Al Al O O C O Al Al O O Al Al O C O O Al Al Al Al O O C O Al Al O O Al Al O C O O Al Al Al Al O O C O Al Al O O Al Al O C O O Al Al Al Al O O C O Al Al O O Al Al O C O O Al Al Al Al O O C O Al Al O O Al Al O C O O Al Al Al Al O O C O Al Al O O Al Al O C O O Al Al Al Al O O C O Al Al O Co Si Si Co Si Si Co Si Si Co Si Si Co Si Si Co Si Si Co Si Si Co Si Si Co Si Si Co Si Si Co Si Si Co Si Si Co Si Si Co Si Si Co Si Si Co Si Si Co Si Si Co Si Si Co Si Si Co Si Si Co Si Si Co Si Si Co Si Si Co Si Si Co Si Si Co Si Si Co Si Si Co Si Si Co Si Si Co Si Si Co Si Si Co Si Si Co Si Si Co Si Si Co Si Si", "substrate_atoms": 144, "positions_from_the_learned_potential_A": [[0.47, 2.81, 6.74], [4.39, 1.92, 7.56], [1.53, 3.63, 7.76], [4.77, 0.34, 8.02], [3.12, 2.97, 8.55], [3.07, 6.01, 8.69], [0.58, 4.89, 8.59], [1.47, 6.34, 9.14], [4.0, 4.62, 9.16], [4.9, 9.05, 9.7], [2.47, 1.87, 9.99], [3.26, 0.31, 10.37], [0.74, 1.4, 10.4], [0.73, 7.49, 10.4], [4.22, 4.81, 10.96], [2.17, 8.34, 11.37], [4.78, 6.43, 11.55], [2.46, 2.72, 11.56], [3.3, 7.24, 12.14], [0.98, 1.89, 12.15], [3.6, 3.8, 12.33], [1.6, 0.3, 12.76], [5.04, 2.94, 13.31], [5.04, 5.94, 13.31], [2.53, 4.84, 13.38], [3.31, 6.43, 13.73], [0.85, 4.53, 13.94], [1.71, 9.06, 14.52], [4.38, 1.9, 14.74], [0.03, 0.3, 15.08], [2.65, 1.41, 15.16], [2.66, 7.48, 15.16], [0.96, 4.84, 15.71], [4.09, 8.34, 16.13], [1.58, 6.43, 16.31], [4.4, 2.71, 16.33], [0.09, 7.24, 16.89], [2.91, 1.9, 16.91], [0.4, 3.8, 17.09], [3.53, 0.3, 17.51], [1.83, 2.94, 18.06], [1.84, 5.94, 18.06], [4.45, 4.84, 18.13], [0.11, 6.43, 18.48], [2.77, 4.53, 18.7], [3.63, 9.06, 19.28], [1.17, 1.9, 19.49], [1.96, 0.3, 19.84], [4.57, 1.41, 19.91], [4.58, 7.48, 19.91], [2.9, 4.79, 20.47], [0.9, 8.32, 20.88], [3.5, 6.41, 21.06], [1.16, 2.71, 21.1], [2.02, 7.22, 21.64], [4.81, 1.89, 21.7], [2.3, 3.8, 21.88], [0.33, 0.31, 22.29], [3.7, 2.9, 22.91], [3.74, 5.89, 22.78], [1.22, 4.82, 22.9], [2.04, 6.4, 23.26], [4.68, 4.55, 23.55], [0.53, 9.05, 24.02], [3.01, 1.8, 24.3], [3.86, 0.28, 24.63], [1.34, 1.39, 24.85], [1.41, 7.47, 24.66], [4.75, 4.96, 25.21], [2.72, 8.61, 25.56], [0.32, 6.41, 25.86], [3.98, 7.41, 26.47], [0.47, 11.88, 6.74], [4.39, 11.0, 7.56], [1.53, 12.71, 7.76], [4.77, 9.41, 8.02], [3.12, 12.04, 8.55], [3.07, 15.08, 8.69], [0.58, 13.97, 8.59], [1.47, 15.41, 9.14], [4.0, 13.7, 9.16], [4.9, 18.12, 9.7], [2.47, 10.94, 9.99], [3.26, 9.38, 10.37], [0.74, 10.47, 10.4], [0.73, 16.56, 10.4], [4.22, 13.89, 10.96], [2.17, 17.42, 11.37], [4.78, 15.5, 11.55], [2.46, 11.8, 11.56], [3.3, 16.32, 12.14], [0.98, 10.97, 12.15], [3.6, 12.87, 12.33], [1.6, 9.37, 12.76], [5.04, 12.02, 13.31], [5.04, 15.02, 13.31], [2.53, 13.91, 13.38], [3.31, 15.5, 13.73], [0.85, 13.6, 13.94], [1.71, 18.14, 14.52], [4.38, 10.97, 14.74], [0.03, 9.37, 15.08], [2.65, 10.48, 15.16], [2.66, 16.55, 15.16], [0.96, 13.91, 15.71], [4.09, 17.41, 16.13], [1.58, 15.5, 16.31], [4.4, 11.78, 16.33], [0.09, 16.32, 16.89], [2.91, 10.97, 16.91], [0.4, 12.87, 17.09], [3.53, 9.37, 17.51], [1.83, 12.02, 18.06], [1.84, 15.02, 18.06], [4.45, 13.91, 18.13], [0.11, 15.5, 18.48], [2.77, 13.6, 18.7], [3.63, 18.14, 19.28], [1.17, 10.97, 19.49], [1.96, 9.37, 19.84], [4.57, 10.48, 19.91], [4.58, 16.55, 19.91], [2.93, 13.88, 20.44], [0.89, 17.41, 20.89], [3.53, 15.48, 21.04], [1.2, 11.77, 21.08], [2.05, 16.32, 21.59], [4.85, 10.96, 21.67], [2.34, 12.87, 21.83], [0.32, 9.36, 22.25], [3.77, 12.02, 22.8], [3.79, 14.99, 22.77], [1.27, 13.92, 22.78], [2.07, 15.49, 23.18], [4.75, 13.6, 23.46], [0.42, 18.09, 24.06], [3.15, 10.89, 24.15], [4.04, 9.45, 24.63], [1.64, 10.27, 24.65], [1.42, 16.54, 24.57], [4.98, 13.82, 25.14], [2.81, 17.31, 25.69], [0.44, 15.32, 25.71], [4.1, 16.2, 26.29], [2.68, 6.63, 39.34], [4.02, 8.45, 39.3], [1.33, 8.45, 39.3], [0.11, 8.44, 37.34], [1.44, 6.63, 37.45], [3.92, 6.63, 37.45], [2.68, 6.63, 35.52], [3.99, 8.44, 35.46], [1.37, 8.44, 35.47], [0.12, 8.44, 33.58], [1.44, 6.63, 33.58], [3.93, 6.63, 33.58], [2.65, 6.62, 31.63], [3.98, 8.43, 31.67], [1.35, 8.44, 31.66], [0.08, 8.4, 29.72], [1.38, 6.54, 29.71], [3.86, 6.57, 29.7], [2.55, 6.45, 27.75], [3.96, 8.42, 27.92], [1.43, 8.43, 27.97], [2.68, 10.26, 39.34], [4.02, 12.08, 39.3], [1.33, 12.07, 39.3], [0.11, 12.07, 37.34], [1.44, 10.26, 37.45], [3.92, 10.26, 37.45], [2.68, 10.26, 35.52], [3.99, 12.07, 35.46], [1.37, 12.07, 35.47], [0.12, 12.07, 33.58], [1.44, 10.26, 33.58], [3.93, 10.26, 33.58], [2.67, 10.25, 31.65], [3.98, 12.08, 31.68], [1.36, 12.07, 31.68], [0.11, 12.08, 29.8], [1.42, 10.26, 29.72], [3.92, 10.29, 29.73], [2.69, 10.21, 27.78], [3.96, 12.1, 27.86], [1.37, 12.07, 27.88], [2.68, 13.89, 39.34], [4.02, 15.71, 39.3], [1.33, 15.7, 39.3], [0.11, 15.7, 37.34], [1.44, 13.89, 37.45], [3.92, 13.89, 37.45], [2.68, 13.89, 35.52], [3.99, 15.7, 35.46], [1.37, 15.7, 35.47], [0.12, 15.7, 33.58], [1.44, 13.89, 33.58], [3.93, 13.89, 33.58], [2.65, 13.9, 31.65], [3.98, 15.69, 31.69], [1.35, 15.71, 31.67], [0.0, 15.76, 29.73], [1.37, 13.94, 29.75], [3.9, 13.88, 29.74], [2.62, 13.98, 27.91], [3.77, 15.96, 27.95], [1.4, 15.88, 27.98], [2.68, 17.52, 39.34], [4.02, 1.19, 39.3], [1.33, 1.19, 39.3], [0.11, 1.19, 37.34], [1.44, 17.52, 37.45], [3.92, 17.52, 37.45], [2.68, 17.51, 35.52], [3.99, 1.18, 35.46], [1.37, 1.18, 35.47], [0.12, 1.19, 33.58], [1.44, 17.52, 33.58], [3.93, 17.52, 33.58], [2.72, 17.53, 31.68], [4.06, 1.19, 31.63], [1.4, 1.19, 31.68], [0.3, 1.19, 29.6], [1.4, 17.5, 29.9], [3.9, 17.68, 29.72], [2.35, 18.05, 27.95], [4.14, 1.26, 27.71], [1.15, 1.37, 26.7], [2.68, 3.0, 39.34], [4.02, 4.82, 39.3], [1.33, 4.82, 39.3], [0.11, 4.82, 37.34], [1.44, 3.0, 37.45], [3.92, 3.0, 37.45], [2.68, 3.0, 35.52], [3.99, 4.81, 35.46], [1.37, 4.81, 35.47], [0.12, 4.82, 33.58], [1.44, 3.0, 33.58], [3.93, 3.0, 33.58], [2.72, 2.98, 31.68], [3.98, 4.82, 31.7], [1.36, 4.8, 31.67], [0.03, 4.77, 29.78], [1.43, 3.05, 29.87], [3.92, 2.89, 29.74], [2.45, 2.69, 27.93], [3.8, 4.54, 27.91], [1.24, 4.64, 27.83]], "relaxed_positions_A": [[0.47, 2.81, 6.74], [4.39, 1.92, 7.56], [1.53, 3.63, 7.76], [4.77, 0.34, 8.02], [3.12, 2.97, 8.55], [3.07, 6.01, 8.69], [0.58, 4.89, 8.59], [1.47, 6.34, 9.14], [4.0, 4.62, 9.16], [4.9, 9.05, 9.7], [2.47, 1.87, 9.99], [3.26, 0.31, 10.37], [0.74, 1.4, 10.4], [0.73, 7.49, 10.4], [4.22, 4.81, 10.96], [2.17, 8.34, 11.37], [4.78, 6.43, 11.55], [2.46, 2.72, 11.56], [3.3, 7.24, 12.14], [0.98, 1.89, 12.15], [3.6, 3.8, 12.33], [1.6, 0.3, 12.76], [5.04, 2.94, 13.31], [5.04, 5.94, 13.31], [2.53, 4.84, 13.38], [3.31, 6.43, 13.73], [0.85, 4.53, 13.94], [1.71, 9.06, 14.52], [4.38, 1.9, 14.74], [0.03, 0.3, 15.08], [2.65, 1.41, 15.16], [2.66, 7.48, 15.16], [0.96, 4.84, 15.71], [4.09, 8.34, 16.13], [1.58, 6.43, 16.31], [4.4, 2.71, 16.33], [0.09, 7.24, 16.89], [2.91, 1.9, 16.91], [0.4, 3.8, 17.09], [3.53, 0.3, 17.51], [1.83, 2.94, 18.06], [1.84, 5.94, 18.06], [4.45, 4.84, 18.13], [0.11, 6.43, 18.48], [2.77, 4.53, 18.7], [3.63, 9.06, 19.28], [1.17, 1.9, 19.49], [1.96, 0.3, 19.84], [4.57, 1.41, 19.91], [4.58, 7.48, 19.91], [2.89, 4.79, 20.47], [0.9, 8.32, 20.88], [3.5, 6.41, 21.06], [1.17, 2.7, 21.11], [2.01, 7.22, 21.64], [4.82, 1.89, 21.7], [2.3, 3.8, 21.89], [0.34, 0.3, 22.31], [3.71, 2.9, 22.92], [3.73, 5.88, 22.78], [1.22, 4.81, 22.92], [2.04, 6.4, 23.25], [4.67, 4.54, 23.57], [0.55, 9.07, 24.02], [3.01, 1.75, 24.25], [3.86, 0.24, 24.66], [1.35, 1.36, 24.87], [1.43, 7.48, 24.67], [4.73, 4.99, 25.25], [2.73, 8.64, 25.54], [0.34, 6.43, 25.87], [3.99, 7.46, 26.49], [0.47, 11.88, 6.74], [4.39, 11.0, 7.56], [1.53, 12.71, 7.76], [4.77, 9.41, 8.02], [3.12, 12.04, 8.55], [3.07, 15.08, 8.69], [0.58, 13.97, 8.59], [1.47, 15.41, 9.14], [4.0, 13.7, 9.16], [4.9, 18.12, 9.7], [2.47, 10.94, 9.99], [3.26, 9.38, 10.37], [0.74, 10.47, 10.4], [0.73, 16.56, 10.4], [4.22, 13.89, 10.96], [2.17, 17.42, 11.37], [4.78, 15.5, 11.55], [2.46, 11.8, 11.56], [3.3, 16.32, 12.14], [0.98, 10.97, 12.15], [3.6, 12.87, 12.33], [1.6, 9.37, 12.76], [5.04, 12.02, 13.31], [5.04, 15.02, 13.31], [2.53, 13.91, 13.38], [3.31, 15.5, 13.73], [0.85, 13.6, 13.94], [1.71, 18.14, 14.52], [4.38, 10.97, 14.74], [0.03, 9.37, 15.08], [2.65, 10.48, 15.16], [2.66, 16.55, 15.16], [0.96, 13.91, 15.71], [4.09, 17.41, 16.13], [1.58, 15.5, 16.31], [4.4, 11.78, 16.33], [0.09, 16.32, 16.89], [2.91, 10.97, 16.91], [0.4, 12.87, 17.09], [3.53, 9.37, 17.51], [1.83, 12.02, 18.06], [1.84, 15.02, 18.06], [4.45, 13.91, 18.13], [0.11, 15.5, 18.48], [2.77, 13.6, 18.7], [3.63, 18.14, 19.28], [1.17, 10.97, 19.49], [1.96, 9.37, 19.84], [4.57, 10.48, 19.91], [4.58, 16.55, 19.91], [2.91, 13.89, 20.45], [0.89, 17.41, 20.88], [3.52, 15.49, 21.04], [1.2, 11.77, 21.08], [2.04, 16.32, 21.6], [4.85, 10.96, 21.66], [2.34, 12.87, 21.82], [0.34, 9.37, 22.25], [3.77, 12.03, 22.79], [3.79, 15.0, 22.77], [1.27, 13.91, 22.79], [2.07, 15.48, 23.18], [4.74, 13.59, 23.44], [0.42, 18.06, 24.07], [3.18, 10.92, 24.15], [4.07, 9.48, 24.64], [1.68, 10.27, 24.69], [1.42, 16.5, 24.61], [4.91, 13.78, 25.13], [2.81, 17.27, 25.73], [0.44, 15.25, 25.7], [4.12, 16.15, 26.35], [2.65, 6.62, 39.4], [3.99, 8.44, 39.36], [1.3, 8.44, 39.36], [0.08, 8.44, 37.4], [1.41, 6.62, 37.51], [3.89, 6.62, 37.51], [2.65, 6.62, 35.58], [3.96, 8.43, 35.52], [1.34, 8.43, 35.52], [0.09, 8.44, 33.64], [1.41, 6.62, 33.64], [3.9, 6.62, 33.64], [2.63, 6.61, 31.68], [3.95, 8.43, 31.71], [1.3, 8.42, 31.68], [0.03, 8.41, 29.73], [1.34, 6.54, 29.77], [3.82, 6.57, 29.73], [2.5, 6.47, 27.8], [3.9, 8.43, 27.93], [1.39, 8.42, 28.01], [2.65, 10.25, 39.4], [3.99, 12.07, 39.36], [1.3, 12.07, 39.36], [0.08, 12.07, 37.4], [1.41, 10.25, 37.51], [3.89, 10.25, 37.51], [2.65, 10.25, 35.58], [3.96, 12.06, 35.52], [1.34, 12.06, 35.52], [0.09, 12.07, 33.64], [1.41, 10.25, 33.64], [3.9, 10.25, 33.64], [2.62, 10.24, 31.69], [3.93, 12.07, 31.74], [1.31, 12.07, 31.71], [0.02, 12.09, 29.82], [1.35, 10.28, 29.77], [3.85, 10.28, 29.76], [2.6, 10.23, 27.78], [3.85, 12.11, 27.92], [1.25, 12.06, 27.9], [2.65, 13.88, 39.4], [3.99, 15.7, 39.36], [1.3, 15.7, 39.36], [0.08, 15.7, 37.4], [1.41, 13.88, 37.51], [3.89, 13.88, 37.51], [2.65, 13.88, 35.58], [3.96, 15.69, 35.52], [1.34, 15.69, 35.52], [0.09, 15.7, 33.64], [1.41, 13.88, 33.64], [3.9, 13.88, 33.64], [2.63, 13.9, 31.69], [3.96, 15.69, 31.72], [1.31, 15.71, 31.71], [-0.0, 15.77, 29.74], [1.32, 13.92, 29.82], [3.82, 13.91, 29.73], [2.44, 13.98, 27.87], [3.72, 15.93, 27.99], [1.37, 15.94, 28.0], [2.65, 17.51, 39.4], [3.99, 1.18, 39.36], [1.3, 1.18, 39.36], [0.08, 1.18, 37.4], [1.41, 17.51, 37.51], [3.89, 17.51, 37.51], [2.65, 17.51, 35.58], [3.96, 1.18, 35.52], [1.34, 1.18, 35.52], [0.09, 1.18, 33.64], [1.41, 17.51, 33.64], [3.9, 17.51, 33.64], [2.69, 17.52, 31.73], [4.03, 1.18, 31.68], [1.36, 1.19, 31.75], [0.25, 1.19, 29.66], [1.38, 17.51, 29.96], [3.86, 17.67, 29.75], [2.29, 18.07, 27.97], [4.13, 1.22, 27.79], [1.09, 1.39, 26.71], [2.65, 2.99, 39.4], [3.99, 4.81, 39.36], [1.3, 4.81, 39.36], [0.08, 4.81, 37.4], [1.41, 2.99, 37.51], [3.89, 2.99, 37.51], [2.65, 2.99, 35.58], [3.96, 4.81, 35.52], [1.34, 4.81, 35.52], [0.09, 4.81, 33.64], [1.41, 2.99, 33.64], [3.9, 2.99, 33.64], [2.69, 2.98, 31.73], [3.97, 4.82, 31.73], [1.32, 4.8, 31.7], [0.01, 4.75, 29.76], [1.4, 3.03, 29.92], [3.88, 2.88, 29.78], [2.4, 2.67, 27.96], [3.73, 4.54, 27.97], [1.25, 4.62, 27.79]], "largest_force_eV_per_A": 0.02}, "notes_on_the_results": {"warnings": ["The joined cell has rearranged, moving an atom of Si in CoSi₂ by 1.2 Å, and another search could end elsewhere."]}, "run_times": ["structure search with the learned potential PET-MAD and D3 (249 atoms): 731 s on 16 vCPUs (AMD EPYC).", "r²SCAN+rVV10 potentials and edges of a bulk crystal in our DFT code (18 atoms): 7 s on 16 vCPUs (AMD EPYC).", "HSE06 band edges of a bulk crystal in our DFT code (18 atoms): 10 s on 16 vCPUs (AMD EPYC).", "r²SCAN+rVV10 relaxation of a slab in our DFT code, 3 runs (105 to 249 atoms): 98 to 1,602 s each on 16 vCPUs (Intel Xeon).", "r²SCAN+rVV10 single point of a slab in our DFT code, 3 runs (105 to 249 atoms): 66 to 653 s each on 16 vCPUs (AMD EPYC, Intel Xeon)."]}